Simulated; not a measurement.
{"series": "Ordered monolayers: R–OH → RO* + H*; bare monoclinic ZrO₂(001); 3.73 molecules per nm²", "what_changes": "the tail", "about": "These values are gathered from the members' own records, and the series may have further members that aren't given here. A pair of members is compared in the methods that have both. The methods disagree on it if two put it in opposite orders, each by more than any stated margin, and it's otherwise too close to tell if one is within that margin. Signs are counted likewise. A percentage is null where the mean size is within the margin. Agreement between methods doesn't show that they're right.", "quantities": [{"quantity": "the energy of the equation, per molecule, in eV", "methods_and_checks": ["Plane-wave PAW DFT in VASP 6.6.1, at 0 K with no vibrations. rev-vdW-DF2 relaxed the structures, and r²SCAN+rVV10, optB88-vdW and BEEF-vdW are single points on those. These calculations missed our marks against measured monolayers, as their changes of work function are off by 69 to 87%, mostly too negative, and their energies are unchecked. A second, harder search of 55 random layers found a packing over 0.1 eV lower for 3 of them, by up to 0.3 eV (16%). It moved their changes of work function, which depend strongly on the packing, by about 0.14 eV (12%) on average, and by up to 1.6 eV."], "members": [{"member": "R = butyl", "rev-vdW-DF2": -2.17, "r²SCAN+rVV10": -2.38, "optB88-vdW": -2.39, "BEEF-vdW": -1.56}, {"member": "R = phenyl", "rev-vdW-DF2": -2.03, "r²SCAN+rVV10": -2.23, "optB88-vdW": -2.24, "BEEF-vdW": -1.54}, {"member": "R = octyl", "rev-vdW-DF2": -2.48, "r²SCAN+rVV10": -2.68, "optB88-vdW": -2.83, "BEEF-vdW": -1.87}, {"member": "R = 1H,1H,2H,2H-perfluorodecyl", "rev-vdW-DF2": -2.49, "r²SCAN+rVV10": -2.86, "optB88-vdW": -3.07, "BEEF-vdW": -2.2}, {"member": "R = dodecyl", "rev-vdW-DF2": -2.82, "r²SCAN+rVV10": -3.03, "optB88-vdW": -3.31, "BEEF-vdW": -2.15}, {"member": "R = octadecyl", "rev-vdW-DF2": -3.34, "r²SCAN+rVV10": -3.55, "optB88-vdW": -4.04, "BEEF-vdW": -2.52}], "agreement": {"margin": 0.1, "all methods": {"on_each_member's_sign": {"agree": 6, "disagree": 0}, "on_each_pair's_order": {"agree": 12, "disagree": 0, "too_close_to_tell": 3}}, "r²SCAN+rVV10 against rev-vdW-DF2": {"on_each_member's_sign": {"agree": 6, "disagree": 0}, "on_each_pair's_order": {"agree": 14, "disagree": 0, "too_close_to_tell": 1}, "mean_difference": -0.233, "mean_absolute_difference_as_percent_of_the_mean_size": 9.1, "mean_absolute_difference_in_changes_between_members_as_percent_of_their_mean_size": 10.3}, "optB88-vdW against rev-vdW-DF2": {"on_each_member's_sign": {"agree": 6, "disagree": 0}, "on_each_pair's_order": {"agree": 14, "disagree": 0, "too_close_to_tell": 1}, "mean_difference": -0.425, "mean_absolute_difference_as_percent_of_the_mean_size": 16.6, "mean_absolute_difference_in_changes_between_members_as_percent_of_their_mean_size": 43.1}, "BEEF-vdW against rev-vdW-DF2": {"on_each_member's_sign": {"agree": 6, "disagree": 0}, "on_each_pair's_order": {"agree": 12, "disagree": 0, "too_close_to_tell": 3}, "mean_difference": 0.582, "mean_absolute_difference_as_percent_of_the_mean_size": 22.8, "mean_absolute_difference_in_changes_between_members_as_percent_of_their_mean_size": 37.5}}}, {"quantity": "the change of work function, in eV", "methods_and_checks": ["Plane-wave PAW DFT in VASP 6.6.1, at 0 K with no vibrations. rev-vdW-DF2 relaxed the structures, and r²SCAN+rVV10, optB88-vdW and BEEF-vdW are single points on those. These calculations missed our marks against measured monolayers, as their changes of work function are off by 69 to 87%, mostly too negative, and their energies are unchecked. A second, harder search of 55 random layers found a packing over 0.1 eV lower for 3 of them, by up to 0.3 eV (16%). It moved their changes of work function, which depend strongly on the packing, by about 0.14 eV (12%) on average, and by up to 1.6 eV."], "members": [{"member": "R = butyl", "rev-vdW-DF2": -1.64, "r²SCAN+rVV10": -1.64, "optB88-vdW": -1.64, "BEEF-vdW": -1.59}, {"member": "R = phenyl", "rev-vdW-DF2": -1.08, "r²SCAN+rVV10": -1.05, "optB88-vdW": -1.08, "BEEF-vdW": -1.0}, {"member": "R = octyl", "rev-vdW-DF2": -1.51, "r²SCAN+rVV10": -1.5, "optB88-vdW": -1.51, "BEEF-vdW": -1.46}, {"member": "R = 1H,1H,2H,2H-perfluorodecyl", "rev-vdW-DF2": 0.36, "r²SCAN+rVV10": 0.39, "optB88-vdW": 0.36, "BEEF-vdW": 0.43}, {"member": "R = dodecyl", "rev-vdW-DF2": -1.51, "r²SCAN+rVV10": -1.51, "optB88-vdW": -1.52, "BEEF-vdW": -1.46}, {"member": "R = octadecyl", "rev-vdW-DF2": -1.67, "r²SCAN+rVV10": -1.67, "optB88-vdW": -1.68, "BEEF-vdW": -1.63}], "agreement": {"margin": 0.3, "all methods": {"on_each_member's_sign": {"agree": 6, "disagree": 0}, "on_each_pair's_order": {"agree": 9, "disagree": 0, "too_close_to_tell": 6}}, "r²SCAN+rVV10 against rev-vdW-DF2": {"on_each_member's_sign": {"agree": 6, "disagree": 0}, "on_each_pair's_order": {"agree": 9, "disagree": 0, "too_close_to_tell": 6}, "mean_difference": 0.0117, "mean_absolute_difference_as_percent_of_the_mean_size": 0.9, "mean_absolute_difference_in_changes_between_members_as_percent_of_their_mean_size": 2.1}, "optB88-vdW against rev-vdW-DF2": {"on_each_member's_sign": {"agree": 6, "disagree": 0}, "on_each_pair's_order": {"agree": 9, "disagree": 0, "too_close_to_tell": 6}, "mean_difference": -0.00333, "mean_absolute_difference_as_percent_of_the_mean_size": 0.3, "mean_absolute_difference_in_changes_between_members_as_percent_of_their_mean_size": 0.7}, "BEEF-vdW against rev-vdW-DF2": {"on_each_member's_sign": {"agree": 6, "disagree": 0}, "on_each_pair's_order": {"agree": 9, "disagree": 0, "too_close_to_tell": 6}, "mean_difference": 0.0567, "mean_absolute_difference_as_percent_of_the_mean_size": 4.4, "mean_absolute_difference_in_changes_between_members_as_percent_of_their_mean_size": 2.2}}}]}